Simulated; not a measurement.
{"material": "F-43m ZnS(110) on F-43m ScAuSn(110)", "family": "junctions of semiconductors and insulators", "design": {"substrate": "ScAuSn", "film": "ZnS", "fit": 1}, "method": "One abrupt interface between two stoichiometric slabs in vacuum, at 0 K, with the film strained to the substrate. Indices are on the axes of each space group's standard setting. Each crystal was relaxed beforehand in r²SCAN+rVV10 in VASP. The learned potential PET-MAD ranked its faces and endings, and with D3 chose the arrangement, and but for magnetic metals and some other magnets set the film's thinning and inner displacements and each slab's far face, which DFT holds as they are. r²SCAN+rVV10 in our DFT code (PAW, 480 eV, dipole correction) relaxed up to 6 Å on each side of the interface, and the same atoms of each slab alone, for up to three pairs of endings. The values are those of the pair with the highest work of separation less the cost of its two cuts, which is the potential's less what the bare slabs gain in DFT. Band edges are those of the unstrained bulk crystals in HSE06, plus any spin–orbit shift from r²SCAN in VASP, lined up by the atoms' potentials in each slab's middle, and followed to the interface along any field there.", "check_against_measurements": {"summary": "The valence offsets were compared with published measurements on 103 pairs, whatever face was measured, and the conduction offsets on 40, many of them derived from measured gaps. They were 0.91 and 0.93 eV off (root mean square). Half of the valence offsets were within 0.38 eV, but 19 missed by over 1 eV, and the worst by 3.9 eV. Sorted afterwards, those with a face that is said to be made neutral by a partly filled plane, or with a warning of a field, did no better than predicting no change, and those with a gap of over 6 eV were about 1.2 eV off. The work and the dipole are unchecked. About a fifth of the library was added after this comparison: most of its magnets, ordered alloys and semimetals, every crystal of over 24 atoms, and those with Pr, Nd or a noble gas.", "properties": {"valence offset": {"bar": "missed, with a mean error in a change of 0.92 eV, against a bar of 0.35 and 1.76 for predicting no change", "least_change_taken_as_resolved": "0.95 eV"}, "conduction offset": {"bar": "missed, with a mean error in a change of 0.70 eV, against a bar of 0.35 and 1.42 for predicting no change", "least_change_taken_as_resolved": "0.95 eV"}}}, "known_limit": "Our DFT code often warns that a k-mesh, which is shifted off Γ, lacks the crystal's symmetry. For 107 bulk crystals with that warning, the HSE06 gaps were within 0.1 eV of VASP's. Its effect on the slabs is untested.", "warnings": ["Nothing tests how far the two crystals would react in time, or whether this interface could be grown. Other faces, endings or oxygen contents can give very different values."], "substrate": {"formula": "ScAuSn", "space_group": "F-43m", "lattice_lengths_A": [6.45, 6.45, 6.45], "face": "(110)", "cells_in_the_ending": 1, "outer_planes_before_relaxing": "ScAuSn, ScAuSn at 2.3 Å", "on_the_relaxed_bare_face": "each element's outermost atom lies at a depth of 0.0 Å for Sn, 0.3 Å for Sc and 0.3 Å for Au", "hse06_gap_eV": 0.16, "r2scan_rvv10_gap_without_spin_orbit_coupling_eV": 0.22, "spin_orbit_coupling_included": true, "bare_ionisation_energy_eV": 4.17, "bare_electron_affinity_eV": 4.01}, "film": {"formula": "ZnS", "space_group": "F-43m", "lattice_lengths_A": [5.37, 5.37, 5.37], "face": "(110)", "cells_in_the_ending": 1, "outer_planes_before_relaxing": "ZnS, ZnS at 1.9 Å", "on_the_relaxed_bare_face": "each element's outermost atom lies at a depth of 0.0 Å for S and 0.6 Å for Zn", "note": "The lattice lengths are the unstrained crystal's, and the bare levels the strained film's.", "hse06_gap_eV": 3.4, "r2scan_rvv10_gap_without_spin_orbit_coupling_eV": 2.7, "spin_orbit_coupling_included": true, "bare_ionisation_energy_eV": 6.78, "bare_electron_affinity_eV": 3.38}, "fit": "3 cells of ZnS(110) on 2 of ScAuSn(110), with [1-1-2] along [001], in 58.8 Å² and 120 atoms; the film is strained by −1.9% and −1.9% in the plane and +1.6% along its normal", "values": {"valence_offset_eV": -1.94, "conduction_offset_eV": 1.3, "work_of_separation_J_per_m2": 1.03, "shortest_distance_across_A": 2.48, "interface_dipole_eV": 0.67, "alignment": "straddling (type I), with the lower conduction edge in ScAuSn and the higher valence edge in ScAuSn"}, "standard_errors": {}, "definitions": {"valence_offset_eV": "The film's valence edge less the substrate's.", "conduction_offset_eV": "The film's conduction edge less the substrate's.", "work_of_separation_J_per_m2": "The energy to part the interface into two relaxed slabs, with the film still strained.", "shortest_distance_across_A": "The shortest distance between an atom of the substrate and one of the film.", "interface_dipole_eV": "How far joining raises the film's levels against the substrate's, from where a common vacuum level puts them."}, "search": ["the learned potential PET-MAD, with D3's dispersion, relaxed 32 placings, and has a work of separation of 1.02 J/m² for this one", "ScAuSn ends, before relaxing and in one cell of its face, in ScAuSn, ScAuSn at 2.3 Å", "ZnS ends, before relaxing and in one cell of its face, in ZnS, ZnS at 1.9 Å"], "other_endings": [], "bonding": "shortest distance across 2.48 Å (S–Sc, the film's atom first); contacts within 1.17 times their covalent radii and 0.7 Å of both atoms' shortest: S–Sc 3.4 per nm² at 2.48–2.64 Å, Zn–Au 3.4 per nm² at 2.54–2.83 Å, Zn–Sn 3.4 per nm² at 2.68–2.82 Å, S–Sn 1.7 per nm² at 2.78 Å, Zn–Sc 3.4 per nm² at 2.89–3.11 Å", "structure": {"cell_A": [[0.0, 6.45, 0.0], [-9.121, 0.0, 0.0], [0.0, 0.0, 53.76]], "symbols": "Sc Au Sn Sc Au Sn Sc Au Sn Sc Au Sn Sc Au Sn Sc Au Sn Sc Au Sn Sc Au Sn Sc Au Sn Sc Au Sn Sc Au Sn Sc Au Sn Sc Au Sn Sc Au Sn Sc Au Sn Sc Au Sn Sc Au Sn Sc Au Sn Sc Au Sn Sc Au Sn Zn S Zn S Zn S Zn S Zn S Zn S Zn S Zn S Zn S Zn S Zn S Zn S Zn S Zn S Zn S Zn S Zn S Zn S Zn S Zn S Zn S Zn S Zn S Zn S Zn S Zn S Zn S Zn S Zn S Zn S", "substrate_atoms": 60, "positions_from_the_learned_potential_A": [[-2.28, 3.28, 6.93], [-4.56, 4.96, 6.88], [-2.29, 0.13, 6.6], [-4.56, 0.0, 9.1], [-2.28, 1.58, 9.12], [-4.56, 3.2, 9.11], [-2.28, 3.22, 11.4], [-4.56, 4.84, 11.4], [-2.28, 0.0, 11.4], [-0.0, 0.0, 13.68], [-2.28, 1.61, 13.68], [-4.56, 3.22, 13.68], [-2.28, 3.22, 15.96], [-0.0, 4.84, 15.96], [-2.28, 0.0, 15.96], [-4.56, 0.0, 18.24], [-2.28, 1.61, 18.24], [-0.0, 3.22, 18.24], [-2.28, 3.22, 20.52], [-4.56, 4.84, 20.52], [-2.28, 0.0, 20.52], [-4.56, 0.0, 22.8], [-2.28, 1.61, 22.8], [-4.56, 3.22, 22.8], [-2.22, 3.22, 25.04], [-4.6, 4.86, 25.09], [-2.28, 6.34, 24.96], [-4.74, 6.31, 27.56], [-2.29, 1.38, 27.15], [-4.43, 2.99, 27.1], [-6.84, 3.28, 6.93], [-0.0, 4.96, 6.88], [-6.85, 0.13, 6.6], [-9.12, 0.0, 9.1], [-6.84, 1.58, 9.12], [-0.0, 3.2, 9.11], [-6.84, 3.22, 11.4], [0.0, 4.84, 11.4], [-6.84, 0.0, 11.4], [-4.56, 0.0, 13.68], [-6.84, 1.61, 13.68], [0.0, 3.22, 13.68], [-6.84, 3.22, 15.96], [-4.56, 4.84, 15.96], [-6.84, 0.0, 15.96], [0.0, 0.0, 18.24], [-6.84, 1.61, 18.24], [-4.56, 3.22, 18.24], [-6.84, 3.22, 20.52], [0.0, 4.84, 20.52], [-6.84, 0.0, 20.52], [0.0, 0.0, 22.8], [-6.84, 1.61, 22.8], [0.0, 3.22, 22.8], [-6.91, 3.25, 25.06], [-9.11, 4.86, 25.08], [-6.86, 0.03, 25.13], [-9.08, 0.07, 27.45], [-6.83, 1.74, 27.35], [-0.08, 3.25, 27.38], [-8.44, 2.09, 46.57], [-0.21, 4.04, 47.16], [-8.66, 4.99, 45.17], [-0.28, 0.73, 45.05], [-8.65, 1.78, 43.12], [-6.34, 1.82, 43.18], [-8.66, 5.0, 41.23], [-0.27, 0.73, 41.23], [-8.66, 1.77, 39.3], [-0.27, 3.95, 39.3], [-8.66, 5.0, 37.37], [-0.27, 0.73, 37.37], [-8.66, 1.77, 35.44], [-6.35, 1.8, 35.44], [-8.64, 4.95, 33.5], [-0.3, 0.66, 33.57], [-8.63, 1.67, 31.69], [-6.35, 1.83, 31.57], [-8.66, 4.65, 29.6], [-0.19, 0.45, 29.87], [-2.36, 4.24, 46.57], [-3.25, 6.19, 47.16], [-2.58, 0.69, 45.17], [-3.32, 2.88, 45.05], [-2.57, 3.93, 43.12], [-0.26, 3.97, 43.18], [-2.57, 0.7, 41.23], [-3.31, 2.88, 41.23], [-2.57, 3.92, 39.3], [-3.31, 6.1, 39.3], [-2.57, 0.7, 37.37], [-3.31, 2.88, 37.37], [-2.57, 3.92, 35.44], [-0.27, 3.95, 35.44], [-2.6, 0.72, 33.51], [-3.31, 2.9, 33.51], [-2.58, 4.01, 31.61], [-0.26, 3.83, 31.62], [-2.5, 0.8, 29.65], [-3.37, 3.03, 29.7], [-5.4, 6.39, 46.57], [-6.29, 1.89, 47.16], [-5.62, 2.84, 45.17], [-6.36, 5.03, 45.05], [-5.61, 6.08, 43.12], [-3.3, 6.12, 43.18], [-5.62, 2.85, 41.23], [-6.35, 5.03, 41.23], [-5.62, 6.07, 39.3], [-6.35, 1.8, 39.3], [-5.62, 2.85, 37.37], [-6.35, 5.03, 37.37], [-5.62, 6.07, 35.44], [-3.31, 6.1, 35.44], [-5.61, 2.87, 33.52], [-6.34, 5.06, 33.46], [-5.63, 6.09, 31.49], [-3.32, 6.18, 31.54], [-5.75, 2.87, 29.61], [-6.27, 5.18, 29.45]], "relaxed_positions_A": [[-2.28, 3.28, 6.93], [-4.56, 4.96, 6.88], [-2.29, 0.13, 6.6], [-4.56, 0.0, 9.1], [-2.28, 1.58, 9.12], [-4.56, 3.2, 9.11], [-2.28, 3.22, 11.4], [-4.56, 4.84, 11.4], [-2.28, 0.0, 11.4], [0.0, 0.0, 13.68], [-2.28, 1.61, 13.68], [-4.56, 3.22, 13.68], [-2.28, 3.22, 15.96], [0.0, 4.84, 15.96], [-2.28, 0.0, 15.96], [-4.56, 0.0, 18.24], [-2.28, 1.61, 18.24], [0.0, 3.22, 18.24], [-2.28, 3.22, 20.52], [-4.56, 4.84, 20.52], [-2.28, 0.0, 20.52], [-4.56, 0.0, 22.8], [-2.28, 1.61, 22.8], [-4.56, 3.22, 22.8], [-2.22, 3.19, 25.05], [-4.6, 4.8, 25.11], [-2.28, 6.31, 24.94], [-4.68, 6.3, 27.53], [-2.34, 1.36, 27.1], [-4.42, 2.97, 27.17], [-6.84, 3.28, 6.93], [-0.0, 4.96, 6.88], [-6.85, 0.13, 6.6], [-9.12, 0.0, 9.1], [-6.84, 1.58, 9.12], [-0.0, 3.2, 9.11], [-6.84, 3.22, 11.4], [0.0, 4.84, 11.4], [-6.84, 0.0, 11.4], [-4.56, 0.0, 13.68], [-6.84, 1.61, 13.68], [0.0, 3.22, 13.68], [-6.84, 3.22, 15.96], [-4.56, 4.84, 15.96], [-6.84, 0.0, 15.96], [0.0, 0.0, 18.24], [-6.84, 1.61, 18.24], [-4.56, 3.22, 18.24], [-6.84, 3.22, 20.52], [0.0, 4.84, 20.52], [-6.84, 0.0, 20.52], [0.0, 0.0, 22.8], [-6.84, 1.61, 22.8], [0.0, 3.22, 22.8], [-6.91, 3.21, 25.11], [-9.08, 4.83, 25.09], [-6.83, 0.01, 25.14], [-9.18, 0.07, 27.41], [-6.87, 1.77, 27.4], [-0.14, 3.26, 27.44], [-8.44, 2.18, 46.59], [-0.22, 4.13, 47.17], [-8.67, 5.08, 45.19], [-0.28, 0.82, 45.06], [-8.65, 1.88, 43.14], [-6.34, 1.91, 43.19], [-8.66, 5.09, 41.24], [-0.28, 0.82, 41.24], [-8.66, 1.86, 39.31], [-0.28, 4.04, 39.31], [-8.66, 5.09, 37.38], [-0.28, 0.82, 37.38], [-8.66, 1.86, 35.45], [-6.36, 1.89, 35.45], [-8.63, 5.04, 33.51], [-0.3, 0.74, 33.59], [-8.67, 1.74, 31.69], [-6.39, 1.94, 31.57], [-8.73, 4.72, 29.63], [-0.2, 0.54, 29.85], [-2.36, 4.33, 46.59], [-3.26, 6.28, 47.17], [-2.59, 0.78, 45.19], [-3.32, 2.97, 45.06], [-2.57, 4.03, 43.14], [-0.26, 4.06, 43.19], [-2.58, 0.79, 41.24], [-3.32, 2.97, 41.24], [-2.58, 4.01, 39.31], [-3.32, 6.19, 39.31], [-2.58, 0.79, 37.38], [-3.32, 2.97, 37.38], [-2.58, 4.01, 35.45], [-0.28, 4.04, 35.45], [-2.6, 0.82, 33.53], [-3.32, 3.0, 33.54], [-2.61, 4.13, 31.64], [-0.3, 3.91, 31.64], [-2.55, 0.85, 29.58], [-3.4, 3.13, 29.76], [-5.4, 6.48, 46.59], [-6.3, 1.98, 47.17], [-5.63, 2.93, 45.19], [-6.36, 5.12, 45.06], [-5.61, 6.18, 43.14], [-3.3, 6.21, 43.19], [-5.62, 2.94, 41.24], [-6.36, 5.12, 41.24], [-5.62, 6.16, 39.31], [-6.36, 1.89, 39.31], [-5.62, 2.94, 37.38], [-6.36, 5.12, 37.38], [-5.62, 6.16, 35.45], [-3.32, 6.19, 35.45], [-5.62, 2.96, 33.52], [-6.34, 5.16, 33.46], [-5.62, 6.2, 31.49], [-3.32, 6.31, 31.56], [-5.74, 3.04, 29.66], [-6.28, 5.34, 29.41]], "largest_force_eV_per_A": 0.03}, "run_times": ["structure search with the learned potential PET-MAD and D3 (120 atoms): 179 s on 16 vCPUs (AMD EPYC).", "r²SCAN+rVV10 potentials and edges of a bulk crystal in our DFT code, 2 runs (2 to 3 atoms): 4 s each on 16 vCPUs (AMD EPYC).", "HSE06 band edges of a bulk crystal in our DFT code, 2 runs (2 to 3 atoms): 9 to 10 s each on 16 vCPUs (AMD EPYC, Intel Xeon).", "r²SCAN+rVV10 relaxation of a slab in our DFT code, 3 runs (60 to 120 atoms): 22 to 485 s each on 16 vCPUs (AMD EPYC, Intel Xeon).", "r²SCAN+rVV10 single point of a slab in our DFT code, 3 runs (60 to 120 atoms): 24 to 96 s each on 16 vCPUs (AMD EPYC)."]}